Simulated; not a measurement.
{"material": "amorphous Sb₁₄Ge₁₂Se₅₉.₂S₁₄.₈", "family": "chalcogenide glasses", "design": {"Ge": 12, "As": 0, "Sb": 14, "Si": 0, "Ga": 0, "chalcogens": {"Se": 80, "S": 20}}, "nominal_atomic_percent": {"Sb": 14, "Ge": 12, "Se": 59.2, "S": 14.8}, "method": "One small cell of this glass. Two learned potentials were used, both NEPs fitted to r²SCAN-D3. The second is the first, fitted further with 1,739 structures of Sb with S, Se or Te. The second quenched this cell from the melt, at the density of its own larger glasses. The first's quench, which is also among the runs, only gave the glass's own record its density. r²SCAN-D3 in the DFT code relaxed the atoms without spin, with the volume held, and HSE06 was run on the result. A gap lies between a cell's highest filled and lowest empty levels at Γ. The gap without tail states leaves about four orbitals per hundred atoms out of each band. The formation energy is from the elements' crystals, with no correction. The quench is many orders of magnitude faster than any real melt's, and the glass has no hydrogen or pores, so a deposited film may be denser or lighter. This composition may crystallise or unmix when it is really melted. The potentials' structures are approximate, which can leave the gaps a little too narrow, and the second's haven't been compared with measurements.", "check_against_measurements": "None of these values has been checked against measurements.", "atoms_in_the_cell": {"Ge": 9, "S": 12, "Sb": 10, "Se": 46}, "shows_crystalline_order": false, "formation_energy_ev_per_atom": -0.11, "r2scan_gap_ev": null, "r2scan_gap_without_tail_states_ev": 1.705, "hse06_gap_ev": null, "hse06_gap_without_tail_states_ev": 2.258, "relaxation": {"converged": true, "largest_force_left_ev_per_angstrom": 0.033}, "structure_from_the_learned_potential": {"cubic_cell_side_angstrom": 13.438, "positions_angstrom": {"Ge": [[8.412, 7.714, 10.914], [1.523, 3.92, 7.081], [3.909, 2.022, 0.707], [0.637, 2.187, 1.563], [8.105, 5.003, 3.766], [9.887, 5.009, 11.245], [4.831, 7.727, 11.67], [6.221, 2.53, 5.334], [8.91, 1.634, 10.964]], "S": [[5.191, 1.112, 3.96], [3.052, 5.495, 6.717], [7.989, 5.627, 10.181], [8.921, 2.936, 3.415], [1.157, 11.155, 5.907], [8.638, 2.263, 8.82], [7.139, 0.35, 11.506], [1.73, 2.984, 9.098], [10.79, 0.479, 10.795], [4.039, 8.546, 8.347], [1.811, 11.237, 9.656], [0.777, 0.46, 3.008]], "Sb": [[11.398, 0.214, 13.154], [11.103, 10.082, 0.641], [5.581, 3.977, 12.085], [2.205, 12.62, 7.606], [2.234, 7.824, 2.468], [3.244, 11.135, 4.57], [1.919, 7.551, 7.435], [7.051, 13.26, 2.878], [0.601, 4.33, 10.836], [11.756, 6.159, 8.12]], "Se": [[12.173, 11.665, 8.619], [3.103, 9.293, 12.147], [6.644, 3.269, 8.755], [0.135, 1.42, 4.88], [6.084, 2.866, 0.95], [12.578, 10.569, 2.783], [12.07, 3.339, 2.092], [3.528, 8.527, 4.608], [4.486, 11.677, 6.833], [11.562, 4.021, 9.725], [7.838, 6.099, 1.651], [3.635, 2.268, 11.805], [0.926, 6.757, 9.802], [7.068, 12.32, 9.85], [4.068, 5.906, 12.982], [10.902, 12.605, 5.319], [6.025, 4.852, 4.884], [11.968, 6.888, 2.202], [8.499, 9.104, 8.984], [9.257, 3.27, 12.733], [8.975, 10.978, 10.274], [6.795, 11.055, 4.35], [3.713, 11.092, 10.764], [9.291, 5.837, 7.112], [3.501, 13.174, 1.286], [12.796, 4.548, 6.359], [10.889, 13.357, 7.551], [2.507, 3.58, 1.84], [5.22, 1.958, 7.427], [5.645, 12.323, 0.883], [9.834, 6.262, 4.863], [12.573, 5.182, 0.711], [0.217, 6.877, 3.819], [2.258, 2.144, 5.645], [0.464, 1.379, 12.802], [11.808, 9.736, 7.336], [8.56, 2.084, 5.428], [5.093, 6.97, 9.418], [1.291, 10.225, 1.91], [8.074, 9.512, 3.09], [12.521, 11.413, 12.411], [6.529, 7.811, 2.574], [10.514, 7.195, 11.922], [6.88, 8.643, 12.479], [9.386, 11.982, 0.781], [10.36, 10.335, 5.615]]}}, "structure_relaxed_by_dft": {"cubic_cell_side_angstrom": 13.438, "positions_angstrom": {"Ge": [[8.023, 7.955, 10.881], [0.844, 3.959, 6.825], [3.797, 1.932, 0.744], [0.491, 2.679, 1.389], [7.966, 4.892, 4.005], [9.587, 5.36, 11.44], [4.503, 7.347, 11.729], [6.248, 2.035, 5.42], [8.978, 1.797, 11.006]], "S": [[5.112, 0.572, 4.178], [2.326, 5.391, 5.971], [7.688, 5.814, 10.296], [9.07, 2.946, 3.636], [1.856, 11.382, 5.722], [8.678, 2.7, 8.962], [7.328, 0.352, 11.56], [1.467, 3.232, 8.868], [10.845, 0.651, 10.813], [4.299, 7.618, 8.214], [1.848, 10.262, 9.144], [0.201, 0.725, 2.512]], "Sb": [[11.562, 0.755, 13.218], [11.432, 10.587, 0.776], [5.83, 3.635, 12.238], [2.969, 12.039, 7.766], [2.432, 7.775, 2.492], [4.011, 10.78, 4.622], [2.138, 7.669, 6.95], [7.024, 13.01, 2.887], [1.608, 5.08, 10.417], [11.237, 6.296, 7.953]], "Se": [[12.921, 12.289, 8.478], [2.493, 8.541, 12.222], [6.543, 3.197, 8.748], [12.886, 1.538, 4.41], [6.052, 2.537, 1.134], [12.831, 10.393, 3.085], [12.04, 3.927, 2.114], [4.002, 8.094, 4.575], [5.126, 10.781, 6.981], [11.408, 4.752, 10.1], [8.07, 5.844, 1.818], [3.643, 2.276, 11.822], [0.658, 7.004, 9.07], [7.587, 12.518, 9.791], [4.61, 5.719, 13.384], [11.371, 12.382, 5.344], [5.839, 4.333, 4.917], [12.419, 7.461, 1.908], [8.844, 9.196, 9.039], [9.208, 3.433, 12.802], [9.493, 11.095, 10.248], [7.406, 10.722, 4.195], [2.722, 10.604, 11.174], [8.645, 6.103, 7.366], [3.321, 13.112, 1.404], [11.984, 4.308, 6.42], [11.246, 0.056, 7.432], [2.587, 3.533, 2.031], [5.528, 1.427, 7.604], [5.375, 12.058, 1.025], [9.03, 6.693, 5.11], [12.401, 5.54, 0.451], [0.388, 6.736, 3.646], [1.349, 1.851, 5.795], [0.302, 2.255, 12.541], [12.352, 10.003, 7.761], [8.616, 1.766, 5.444], [4.228, 5.958, 9.679], [1.584, 10.301, 2.3], [8.03, 9.665, 2.135], [13.059, 12.124, 12.903], [6.695, 7.747, 1.83], [9.725, 7.48, 12.502], [6.041, 9.108, 11.465], [9.839, 12.381, 1.507], [10.541, 10.403, 6.351]]}}, "notes_on_the_results": {"why_null": "Values of r2scan_gap_ev and hse06_gap_ev that aren't known to be sound are left out."}, "run_times": ["the first learned potential's quench at 0.5 K/ps in LAMMPS, 4 melts to a run, 4 runs (399 to 400 atoms): 5,965 to 6,390 s each on 4 vCPUs (AMD EPYC).", "the second learned potential's quench at 0.5 K/ps in LAMMPS, 16 melts to a run: 10,046 s on 16 vCPUs (AMD EPYC).", "the second learned potential's quench of small cells in LAMMPS, 6 cells to a run: 103 s on 8 vCPUs (AMD EPYC).", "r²SCAN-D3 relaxation of the atoms in the DFT code, 6 cells to a run: 506 s on 16 vCPUs (Intel Xeon).", "HSE06 single point, 6 cells to a run: 271 s on 16 vCPUs (Intel Xeon).", "r²SCAN-D3 single point, 6 cells to a run: 100 s on 16 vCPUs (Intel Xeon)."]}